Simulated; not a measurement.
{"material": "R32 Ni₃Se₂(11-20) on Cmc2₁ Mg₂PN₃(100)", "family": "metals on semiconductors and insulators", "design": {"substrate": "Mg2PN3", "film": "Ni3Se2", "fit": 1}, "method": "One abrupt interface between two stoichiometric slabs in vacuum, at 0 K, with the film strained to the substrate. Indices are on the axes of each space group's standard setting. Each crystal was relaxed beforehand in r²SCAN+rVV10 in VASP. The learned potential PET-MAD ranked its faces and endings, and with D3 chose the arrangement, and but for magnetic metals and some other magnets set the film's thinning and inner displacements and each slab's far face, which DFT holds as they are. r²SCAN+rVV10 in our DFT code (PAW, 480 eV, dipole correction) relaxed up to 6 Å on each side of the interface, and the same atoms of each slab alone, for up to three pairs of endings. The values are those of the pair with the highest work of separation less the cost of its two cuts, which is the potential's less what the bare slabs gain in DFT. That pair's bare film is then compared, by its shape, with a table, made once beforehand, of the substrates that this library's calculations relaxed for the same cut of its face. Here the most like of them lies clearly above the lowest in a cell that tiles this one, of those with no more paired anions. So the film is also started from that lowest slab, strained to fit, and relaxed and run in the same way as the search's. It ends 0.68 J/m² lower, so the work of separation, the film's bare levels and the dipole are that film's. Band edges are those of the unstrained bulk crystals in HSE06, plus any spin–orbit shift, lined up by the atoms' potentials in each slab's middle, and followed to the interface along any field there.", "check_against_measurements": {"summary": "The barriers were compared with published measurements on 249 pairs, whatever face was measured and with a pair's two barriers related by its measured gap, and were 0.45 eV off for electrons and 0.53 for holes (root mean square), with the largest misses on wide gaps. Their differences between two substrates under one metal beat predicting none, though for electrons only narrowly without the gaps of over 5 eV, but those between two metals on one substrate didn't: they were 0.44 eV off against 0.38, though 70% of those measured at 0.2 eV or more had the right sign. The works were compared with those of 62 pairs, mostly from liquid drops on ceramics or glass and then raised by 28% (the median by which the solid metals' calculated surface energies exceed their liquids' measured surface tensions), and were 0.76 J/m² too high on average, most of all on nitrides, SiC and diamond, and their differences were worse than predicting none (1.04 against 0.54 J/m²). The dipole is unchecked. Where two metals' barriers were calculated to differ by 0.65 eV or more, the measured difference was typically a third of that, so a ranking of metals is the calculation's, and may not hold in real contacts. The 25 electron barriers that were calculated at 0.6 eV or less, with 1.5 eV or more for holes, were 0.5 eV too low on average. About a fifth of the library was added after this comparison: most of its magnets, ordered alloys and semimetals, every crystal of over 24 atoms, and those with Pr, Nd or a noble gas. Eleven electron barriers with those metals, seven of them Cr's, were then 0.77 eV off, or 0.43 without Cr on BN, which was 2.2 eV too low. Three more were stopped unfinished.", "properties": {"electron barrier": {"bar": "missed, with an error in a change of substrate of 0.63 eV, against a bar of 0.40 and 1.31 for predicting no change", "least_change_taken_as_resolved": "0.65 eV"}, "hole barrier": {"bar": "missed, with an error in a change of substrate of 0.80 eV, against a bar of 0.40 and 1.71 for predicting no change", "least_change_taken_as_resolved": "0.8 eV"}}, "failed": {"a barrier's change between two metals on one substrate": "an error of 0.44 eV, against a bar of 0.40 and 0.38 for predicting no change", "work of separation": "an error in a change of 1.04 J/m², against a bar of 0.45 and 0.54 for predicting no change"}}, "known_limit": "Against measurements of liquid metals on crystals with a gap, this method's works of separation did worse than predicting no change. They are those of ideal, clean faces, and can be many times the measured ones, above all on diamond, SiC and nitrides.", "warnings": ["Nothing tests how far the two crystals would react in time, or whether this interface could be grown. Other faces, endings or oxygen contents can give very different values."], "caution": "Some of these results are doubtful; see the notes after them.", "substrate": {"formula": "Mg2PN3", "space_group": "Cmc2_1", "lattice_lengths_A": [9.699, 5.637, 4.687], "face": "(100)", "cells_in_the_ending": 1, "outer_planes_before_relaxing": "Mg₂N₂, P₂N₂ at 1.6 Å, Mg₂N₂ at 3.1 Å", "on_the_relaxed_bare_face": "each element's outermost atom lies at a depth of 0.0 Å for Mg, 0.1 Å for N and 1.5 Å for P", "hse06_gap_eV": 5.15, "r2scan_rvv10_gap_without_spin_orbit_coupling_eV": 4.32, "spin_orbit_coupling_included": false, "bare_ionisation_energy_eV": 4.44, "bare_electron_affinity_eV": -0.7}, "film": {"formula": "Ni3Se2", "space_group": "R32", "lattice_lengths_A": [5.96, 5.96, 7.173], "face": "(11-20)", "cells_in_the_ending": 1, "outer_planes_before_relaxing": "Ni, Ni₂ at 0.8 Å, Se₂ at 1.5 Å, Ni at 3.0 Å", "on_the_relaxed_bare_face": "each element's outermost atom lies at a depth of 0.0 Å for Se and 1.0 Å for Ni", "note": "The lattice lengths are the unstrained crystal's, and the bare levels the strained film's.", "bare_work_function_eV": 4.81}, "fit": "4 cells of Ni₃Se₂(11-20) on 4 of Mg₂PN₃(100), with [0001] along [01-1], in 105.7 Å² and 272 atoms; the film is strained by +5.0% and +1.9% in the plane and −2.9% along its normal", "values": {"electron_barrier_eV": 3.22, "hole_barrier_eV": 1.92, "work_of_separation_J_per_m2": 1.15, "shortest_distance_across_A": 1.92, "interface_dipole_eV": 2.29}, "standard_errors": {}, "definitions": {"electron_barrier_eV": "The substrate's conduction edge less the Fermi level.", "hole_barrier_eV": "The Fermi level less the substrate's valence edge.", "work_of_separation_J_per_m2": "The energy to part the interface into two relaxed slabs, with the film still strained.", "shortest_distance_across_A": "The shortest distance between an atom of the substrate and one of the film.", "interface_dipole_eV": "How far joining raises the film's levels against the substrate's, from where a common vacuum level puts them."}, "search": ["the learned potential PET-MAD, with D3's dispersion, relaxed 32 placings of 2 pairs of endings, and has a work of separation of 1.94 J/m² for this one, against its own bare slabs", "Mg₂PN₃ ends, before relaxing and in one cell of its face, in Mg₂N₂, P₂N₂ at 1.6 Å, Mg₂N₂ at 3.1 Å", "Ni₃Se₂ ends, before relaxing and in one cell of its face, in Ni, Ni₂ at 0.8 Å, Se₂ at 1.5 Å, Ni at 3.0 Å", "Ni₃Se₂ is chiral, and the search may have laid it in either hand"], "other_endings": ["with Ni₃Se₂ ending in Ni₂, Se₂ at 0.7 Å, Ni at 2.2 Å, Ni₂ at 3.0 Å, the search's own cells rank 0.65 J/m² behind in the same DFT, and that pair was taken no further"], "bonding": "shortest distance across 1.92 Å (Ni–N, the film's atom first); contacts within 1.17 times their covalent radii and 0.7 Å of both atoms' shortest: Ni–N 7.6 per nm² at 1.92–2.05 Å, Ni–Mg 10.4 per nm² at 2.58–3.08 Å, Se–Mg 3.8 per nm² at 2.74–2.81 Å", "structure": {"cell_A": [[4.687, 5.637, 0.0], [-9.373, 11.274, 0.0], [0.0, 0.0, 43.2]], "symbols": "Mg Mg N N P P N N N N Mg Mg Mg Mg N N P P N N N N Mg Mg Mg Mg N N P P N N N N Mg Mg Mg Mg N N P P N N N N Mg Mg Mg Mg N N P P N N N N Mg Mg Mg Mg N N P P N N N N Mg Mg Mg Mg N N P P N N N N Mg Mg Mg Mg N N P P N N N N Mg Mg Mg Mg N N P P N N N N Mg Mg Mg Mg N N P P N N N N Mg Mg Mg Mg N N P P N N N N Mg Mg Mg Mg N N P P N N N N Mg Mg Mg Mg N N P P N N N N Mg Mg Mg Mg N N P P N N N N Mg Mg Mg Mg N N P P N N N N Mg Mg Mg Mg N N P P N N N N Mg Mg Se Se Ni Ni Ni Se Se Ni Ni Ni Se Se Ni Ni Ni Se Se Ni Ni Ni Se Se Ni Ni Ni Se Se Ni Ni Ni Se Se Ni Ni Ni Se Se Ni Ni Ni Se Se Ni Ni Ni Se Se Ni Ni Ni Se Se Ni Ni Ni Se Se Ni Ni Ni Se Se Ni Ni Ni Se Se Ni Ni Ni Se Se Ni Ni Ni Se Se Ni Ni Ni", "substrate_atoms": 192, "positions_from_the_learned_potential_A": [[-2.31, 7.53, 7.12], [0.04, 9.38, 7.12], [-0.22, 7.37, 7.22], [-2.56, 9.55, 7.22], [-2.24, 10.34, 8.59], [-4.58, 6.57, 8.59], [-0.57, 10.66, 8.61], [-2.92, 6.25, 8.61], [-2.58, 9.56, 9.98], [-0.23, 7.35, 9.98], [-0.01, 9.4, 10.2], [-2.35, 7.51, 10.21], [-2.35, 10.34, 11.88], [-0.01, 6.57, 11.88], [-0.24, 10.16, 12.1], [-2.58, 6.75, 12.1], [-2.24, 7.54, 13.46], [-4.59, 9.37, 13.46], [-0.58, 7.84, 13.46], [-2.92, 9.08, 13.46], [-2.58, 6.75, 14.83], [-0.24, 10.16, 14.83], [-0.01, 6.57, 15.05], [-2.35, 10.34, 15.05], [-2.35, 7.52, 16.73], [-0.01, 9.39, 16.73], [-0.24, 7.35, 16.95], [-2.58, 9.56, 16.95], [-2.24, 10.36, 18.31], [-4.59, 6.55, 18.31], [-0.58, 10.65, 18.31], [-2.92, 6.26, 18.31], [-2.58, 9.56, 19.68], [-0.24, 7.35, 19.68], [-0.02, 9.4, 19.91], [-2.35, 7.52, 19.89], [-2.37, 10.35, 21.6], [0.01, 6.56, 21.56], [-0.27, 10.18, 21.82], [-2.6, 6.73, 21.78], [-2.25, 7.54, 23.13], [-4.58, 9.36, 23.18], [-0.59, 7.81, 23.11], [-2.92, 9.07, 23.15], [-2.62, 6.74, 24.49], [-0.21, 10.12, 24.55], [0.02, 6.56, 24.7], [-2.38, 10.19, 24.87], [-2.31, 13.17, 7.12], [-4.65, 9.38, 7.12], [-4.9, 7.37, 7.22], [-7.24, 9.55, 7.22], [-6.93, 10.34, 8.59], [-4.58, 12.21, 8.59], [-5.26, 10.66, 8.61], [-2.92, 11.89, 8.61], [-7.26, 9.56, 9.98], [-4.92, 7.35, 9.98], [-4.7, 9.4, 10.2], [-2.35, 13.15, 10.21], [-7.04, 10.34, 11.88], [-4.69, 6.57, 11.88], [-4.92, 10.16, 12.1], [-2.58, 12.38, 12.1], [-2.24, 13.18, 13.46], [-4.59, 15.01, 13.46], [-5.27, 7.84, 13.46], [-2.92, 14.71, 13.46], [-2.58, 12.38, 14.83], [-4.92, 10.16, 14.83], [-4.69, 6.57, 15.05], [-7.04, 10.34, 15.05], [-2.35, 13.16, 16.73], [-4.69, 9.39, 16.73], [-4.92, 7.35, 16.95], [-7.27, 9.56, 16.95], [-6.93, 10.36, 18.31], [-4.59, 12.19, 18.31], [-5.27, 10.65, 18.31], [-2.92, 11.89, 18.31], [-7.27, 9.56, 19.68], [-4.92, 7.35, 19.68], [-4.69, 9.39, 19.9], [-2.35, 13.16, 19.88], [-7.04, 10.35, 21.58], [-4.71, 6.57, 21.58], [-4.93, 10.17, 21.81], [-2.58, 12.39, 21.76], [-2.25, 13.16, 23.14], [-4.57, 15.03, 23.15], [-5.27, 7.82, 23.17], [-2.92, 14.69, 23.15], [-2.61, 12.26, 24.43], [-4.92, 10.19, 24.51], [-4.77, 6.58, 24.79], [-7.01, 10.29, 24.68], [-6.99, 13.17, 7.12], [-4.65, 15.02, 7.12], [-4.9, 13.0, 7.22], [2.13, 3.91, 7.22], [2.45, 4.71, 8.59], [0.1, 0.93, 8.59], [4.11, 5.02, 8.61], [-7.6, 11.89, 8.61], [2.11, 3.92, 9.98], [-4.92, 12.99, 9.98], [-4.7, 15.04, 10.2], [-7.04, 13.15, 10.21], [2.34, 4.7, 11.88], [-4.69, 12.21, 11.88], [-4.92, 15.8, 12.1], [-7.27, 12.38, 12.1], [-6.93, 13.18, 13.46], [0.1, 3.73, 13.46], [-5.27, 13.47, 13.46], [1.76, 3.44, 13.46], [-7.27, 12.38, 14.83], [-4.92, 15.8, 14.83], [-4.69, 12.21, 15.05], [2.34, 4.7, 15.05], [-7.04, 13.16, 16.73], [-4.69, 15.03, 16.73], [-4.92, 12.98, 16.95], [2.11, 3.93, 16.95], [2.44, 4.72, 18.31], [0.1, 0.91, 18.31], [4.11, 5.02, 18.31], [-7.61, 11.89, 18.31], [2.11, 3.93, 19.68], [-4.92, 12.98, 19.68], [-4.69, 15.03, 19.89], [-7.04, 13.15, 19.9], [2.34, 4.68, 21.59], [-4.69, 12.22, 21.58], [-4.91, 15.81, 21.77], [-7.27, 12.4, 21.82], [-6.93, 13.2, 23.19], [0.08, 3.73, 23.14], [-5.27, 13.51, 23.15], [1.75, 3.46, 23.21], [-7.23, 12.34, 24.52], [-4.9, 15.92, 24.46], [-4.76, 12.23, 24.67], [2.4, 4.7, 24.79], [2.38, 7.53, 7.12], [0.04, 3.74, 7.12], [-0.22, 1.73, 7.22], [-2.56, 3.91, 7.22], [-2.24, 4.71, 8.59], [0.1, 6.57, 8.59], [-0.57, 5.02, 8.61], [1.77, 6.25, 8.61], [-2.58, 3.92, 9.98], [-0.23, 1.71, 9.98], [-0.01, 3.76, 10.2], [2.33, 7.51, 10.21], [-2.35, 4.7, 11.88], [-0.01, 0.94, 11.88], [-0.24, 4.53, 12.1], [2.11, 6.75, 12.1], [2.44, 7.54, 13.46], [0.1, 9.37, 13.46], [-0.58, 2.2, 13.46], [1.76, 9.08, 13.46], [2.11, 6.75, 14.83], [-0.24, 4.53, 14.83], [-0.01, 0.94, 15.05], [-2.35, 4.7, 15.05], [2.34, 7.52, 16.73], [-0.01, 3.75, 16.73], [-0.24, 1.71, 16.95], [-2.58, 3.93, 16.95], [-2.24, 4.72, 18.31], [0.1, 6.55, 18.31], [-0.58, 5.02, 18.31], [1.76, 6.26, 18.31], [-2.58, 3.93, 19.68], [-0.24, 1.71, 19.68], [0.0, 3.75, 19.88], [2.34, 7.51, 19.9], [-2.33, 4.7, 21.56], [-0.01, 0.93, 21.59], [-0.22, 4.52, 21.76], [2.12, 6.71, 21.81], [2.45, 7.54, 23.16], [0.09, 9.34, 23.15], [-0.57, 2.2, 23.15], [1.75, 9.06, 23.1], [2.1, 6.75, 24.53], [-0.38, 4.57, 24.44], [0.02, 1.08, 24.87], [-2.5, 4.7, 24.71], [-2.99, 6.31, 36.08], [0.47, 4.9, 36.08], [-1.68, 4.37, 35.4], [-0.84, 6.84, 35.41], [1.08, 8.43, 34.69], [-0.09, 6.99, 33.2], [-2.44, 4.23, 33.2], [1.24, 5.07, 32.53], [-3.76, 6.15, 32.53], [-0.68, 3.49, 31.82], [-2.97, 6.24, 30.35], [0.46, 4.98, 30.35], [-1.68, 4.34, 29.62], [-0.84, 6.87, 29.61], [1.08, 8.42, 28.74], [-0.13, 7.04, 27.34], [-2.38, 4.17, 27.35], [1.21, 5.06, 27.12], [-3.68, 6.17, 27.18], [-1.97, 7.56, 26.12], [-4.16, 10.54, 36.08], [-0.7, 9.13, 36.08], [-2.85, 8.6, 35.4], [-2.01, 11.07, 35.41], [-4.78, 7.02, 34.69], [-1.26, 11.22, 33.2], [-3.61, 8.45, 33.2], [0.07, 9.3, 32.53], [-4.94, 10.37, 32.53], [-1.85, 7.72, 31.82], [-4.22, 10.51, 30.3], [-0.65, 9.15, 30.3], [-2.86, 8.62, 29.66], [-2.0, 11.06, 29.7], [-4.78, 7.03, 29.23], [-1.18, 11.22, 27.54], [-3.48, 8.61, 27.43], [0.09, 9.37, 26.4], [-4.91, 10.34, 26.52], [-2.82, 12.33, 26.35], [-5.34, 14.77, 36.08], [-1.87, 13.36, 36.08], [-4.02, 12.83, 35.4], [-7.87, 9.66, 35.41], [-5.95, 11.24, 34.69], [-7.12, 9.81, 33.2], [-4.79, 12.68, 33.2], [-5.79, 7.89, 32.53], [-6.11, 14.6, 32.53], [-3.02, 11.95, 31.82], [-5.32, 14.7, 30.36], [-1.89, 13.44, 30.36], [-4.03, 12.81, 29.63], [-7.87, 9.69, 29.63], [-5.94, 11.25, 28.77], [-7.07, 9.73, 27.39], [-4.8, 12.76, 27.39], [-5.59, 7.92, 27.06], [-6.27, 14.59, 27.05], [-4.33, 15.79, 26.32], [2.87, 7.72, 36.08], [-7.73, 11.95, 36.08], [4.18, 5.78, 35.4], [0.33, 2.61, 35.41], [2.25, 4.2, 34.69], [1.09, 2.76, 33.2], [3.42, 5.64, 33.2], [-6.96, 12.12, 32.53], [2.09, 7.56, 32.53], [-4.19, 16.18, 31.82], [2.81, 7.7, 30.31], [-7.68, 11.97, 30.3], [4.17, 5.8, 29.68], [0.34, 2.61, 29.67], [2.25, 4.2, 29.2], [0.99, 2.64, 27.45], [3.38, 5.65, 27.51], [-6.94, 12.19, 26.51], [2.1, 7.51, 26.39], [-0.51, 3.65, 26.13]], "relaxed_positions_A": [[-2.31, 7.53, 7.12], [0.04, 9.38, 7.12], [-0.22, 7.37, 7.22], [-2.56, 9.55, 7.22], [-2.24, 10.34, 8.59], [-4.58, 6.57, 8.59], [-0.57, 10.66, 8.61], [-2.92, 6.25, 8.61], [-2.58, 9.56, 9.98], [-0.23, 7.35, 9.98], [-0.01, 9.4, 10.2], [-2.35, 7.51, 10.21], [-2.35, 10.34, 11.88], [-0.01, 6.57, 11.88], [-0.24, 10.16, 12.1], [-2.58, 6.75, 12.1], [-2.24, 7.54, 13.46], [-4.59, 9.37, 13.46], [-0.58, 7.84, 13.46], [-2.92, 9.08, 13.46], [-2.58, 6.75, 14.83], [-0.24, 10.16, 14.83], [-0.01, 6.57, 15.05], [-2.35, 10.34, 15.05], [-2.35, 7.52, 16.73], [-0.01, 9.39, 16.73], [-0.24, 7.35, 16.95], [-2.58, 9.56, 16.95], [-2.24, 10.36, 18.31], [-4.59, 6.55, 18.31], [-0.58, 10.65, 18.31], [-2.92, 6.26, 18.31], [-2.58, 9.56, 19.68], [-0.24, 7.35, 19.68], [-0.02, 9.4, 19.91], [-2.36, 7.52, 19.9], [-2.37, 10.35, 21.6], [0.0, 6.56, 21.57], [-0.26, 10.17, 21.83], [-2.6, 6.73, 21.79], [-2.25, 7.54, 23.14], [-4.59, 9.36, 23.19], [-0.59, 7.81, 23.14], [-2.92, 9.07, 23.17], [-2.64, 6.75, 24.5], [-0.23, 10.13, 24.56], [0.04, 6.56, 24.73], [-2.39, 10.2, 24.86], [-2.31, 13.17, 7.12], [-4.65, 9.38, 7.12], [-4.9, 7.37, 7.22], [-7.24, 9.55, 7.22], [-6.93, 10.34, 8.59], [-4.58, 12.21, 8.59], [-5.26, 10.66, 8.61], [-2.92, 11.89, 8.61], [-7.26, 9.56, 9.98], [-4.92, 7.35, 9.98], [-4.7, 9.4, 10.2], [-2.35, 13.15, 10.21], [-7.04, 10.34, 11.88], [-4.69, 6.57, 11.88], [-4.92, 10.16, 12.1], [-2.58, 12.38, 12.1], [-2.24, 13.18, 13.46], [-4.59, 15.01, 13.46], [-5.27, 7.84, 13.46], [-2.92, 14.71, 13.46], [-2.58, 12.38, 14.83], [-4.92, 10.16, 14.83], [-4.69, 6.57, 15.05], [-7.04, 10.34, 15.05], [-2.35, 13.16, 16.73], [-4.69, 9.39, 16.73], [-4.92, 7.35, 16.95], [-7.27, 9.56, 16.95], [-6.93, 10.36, 18.31], [-4.59, 12.19, 18.31], [-5.27, 10.65, 18.31], [-2.92, 11.89, 18.31], [-7.27, 9.56, 19.68], [-4.92, 7.35, 19.68], [-4.7, 9.39, 19.91], [-2.35, 13.16, 19.88], [-7.04, 10.35, 21.58], [-4.71, 6.57, 21.58], [-4.93, 10.17, 21.82], [-2.57, 12.39, 21.75], [-2.25, 13.16, 23.13], [-4.57, 15.03, 23.14], [-5.28, 7.82, 23.18], [-2.92, 14.7, 23.15], [-2.64, 12.26, 24.42], [-4.93, 10.19, 24.53], [-4.78, 6.59, 24.8], [-7.01, 10.29, 24.69], [-6.99, 13.17, 7.12], [-4.65, 15.02, 7.12], [-4.9, 13.0, 7.22], [2.13, 3.91, 7.22], [2.45, 4.71, 8.59], [0.1, 0.93, 8.59], [4.11, 5.02, 8.61], [-7.6, 11.89, 8.61], [2.11, 3.92, 9.98], [-4.92, 12.99, 9.98], [-4.7, 15.04, 10.2], [-7.04, 13.15, 10.21], [2.34, 4.7, 11.88], [-4.69, 12.21, 11.88], [-4.92, 15.8, 12.1], [-7.27, 12.38, 12.1], [-6.93, 13.18, 13.46], [0.1, 3.73, 13.46], [-5.27, 13.47, 13.46], [1.76, 3.44, 13.46], [-7.27, 12.38, 14.83], [-4.92, 15.8, 14.83], [-4.69, 12.21, 15.05], [2.34, 4.7, 15.05], [-7.04, 13.16, 16.73], [-4.69, 15.03, 16.73], [-4.92, 12.98, 16.95], [2.11, 3.93, 16.95], [2.44, 4.72, 18.31], [0.1, 0.91, 18.31], [4.11, 5.02, 18.31], [-7.61, 11.89, 18.31], [2.11, 3.93, 19.68], [-4.92, 12.98, 19.68], [-4.7, 15.03, 19.89], [-7.04, 13.16, 19.9], [2.33, 4.69, 21.59], [-4.69, 12.22, 21.58], [-4.92, 15.8, 21.77], [-7.27, 12.41, 21.82], [-6.93, 13.2, 23.2], [0.08, 3.74, 23.15], [-5.27, 13.51, 23.16], [1.75, 3.46, 23.23], [-7.22, 12.34, 24.53], [-4.88, 15.92, 24.46], [-4.78, 12.23, 24.68], [2.42, 4.69, 24.8], [2.38, 7.53, 7.12], [0.04, 3.74, 7.12], [-0.22, 1.73, 7.22], [-2.56, 3.91, 7.22], [-2.24, 4.71, 8.59], [0.1, 6.57, 8.59], [-0.57, 5.02, 8.61], [1.77, 6.25, 8.61], [-2.58, 3.92, 9.98], [-0.23, 1.71, 9.98], [-0.01, 3.76, 10.2], [2.33, 7.51, 10.21], [-2.35, 4.7, 11.88], [-0.01, 0.94, 11.88], [-0.24, 4.53, 12.1], [2.11, 6.75, 12.1], [2.44, 7.54, 13.46], [0.1, 9.37, 13.46], [-0.58, 2.2, 13.46], [1.76, 9.08, 13.46], [2.11, 6.75, 14.83], [-0.24, 4.53, 14.83], [-0.01, 0.94, 15.05], [-2.35, 4.7, 15.05], [2.34, 7.52, 16.73], [-0.01, 3.75, 16.73], [-0.24, 1.71, 16.95], [-2.58, 3.93, 16.95], [-2.24, 4.72, 18.31], [0.1, 6.55, 18.31], [-0.58, 5.02, 18.31], [1.76, 6.26, 18.31], [-2.58, 3.93, 19.68], [-0.24, 1.71, 19.68], [-0.0, 3.75, 19.88], [2.33, 7.52, 19.91], [-2.34, 4.7, 21.58], [-0.01, 0.94, 21.6], [-0.22, 4.52, 21.77], [2.12, 6.73, 21.82], [2.46, 7.55, 23.17], [0.09, 9.34, 23.17], [-0.57, 2.2, 23.17], [1.75, 9.07, 23.14], [2.12, 6.74, 24.55], [-0.38, 4.57, 24.46], [0.03, 1.07, 24.87], [-2.49, 4.71, 24.73], [-2.98, 6.31, 36.13], [0.48, 4.9, 36.13], [-1.67, 4.37, 35.45], [-0.83, 6.84, 35.46], [1.09, 8.42, 34.74], [-0.08, 6.99, 33.25], [-2.43, 4.22, 33.25], [1.25, 5.07, 32.58], [-3.76, 6.14, 32.58], [-0.67, 3.49, 31.87], [-2.96, 6.25, 30.4], [0.46, 4.95, 30.4], [-1.69, 4.33, 29.7], [-0.81, 6.87, 29.7], [1.09, 8.42, 28.79], [-0.12, 7.02, 27.42], [-2.38, 4.16, 27.41], [1.24, 5.07, 27.12], [-3.71, 6.14, 27.17], [-1.96, 7.5, 26.16], [-4.16, 10.54, 36.13], [-0.69, 9.13, 36.13], [-2.84, 8.6, 35.45], [-2.01, 11.07, 35.46], [-4.77, 7.01, 34.74], [-1.25, 11.22, 33.25], [-3.6, 8.45, 33.25], [0.08, 9.29, 32.58], [-4.93, 10.37, 32.58], [-1.84, 7.72, 31.87], [-4.21, 10.52, 30.35], [-0.63, 9.15, 30.35], [-2.83, 8.63, 29.75], [-2.0, 11.06, 29.77], [-4.74, 7.05, 29.22], [-1.21, 11.25, 27.59], [-3.47, 8.56, 27.53], [0.1, 9.37, 26.41], [-4.89, 10.3, 26.56], [-2.8, 12.39, 26.33], [-5.33, 14.76, 36.13], [-1.86, 13.35, 36.13], [-4.01, 12.83, 35.45], [-7.86, 9.66, 35.46], [-5.94, 11.24, 34.74], [-7.11, 9.81, 33.25], [-4.78, 12.68, 33.25], [-5.78, 7.89, 32.58], [-6.1, 14.6, 32.58], [-3.01, 11.95, 31.87], [-5.32, 14.71, 30.4], [-1.88, 13.42, 30.4], [-4.03, 12.8, 29.7], [-7.84, 9.68, 29.7], [-5.93, 11.24, 28.8], [-7.07, 9.74, 27.45], [-4.78, 12.74, 27.45], [-5.58, 7.93, 27.07], [-6.25, 14.57, 27.06], [-4.31, 15.73, 26.31], [2.87, 7.72, 36.13], [-7.72, 11.94, 36.13], [4.19, 5.78, 35.45], [0.34, 2.61, 35.46], [2.26, 4.2, 34.74], [1.1, 2.76, 33.25], [3.42, 5.63, 33.25], [-6.95, 12.11, 32.58], [2.1, 7.55, 32.58], [-4.18, 16.17, 31.87], [2.81, 7.69, 30.35], [-7.66, 11.97, 30.35], [4.18, 5.78, 29.76], [0.33, 2.58, 29.75], [2.24, 4.17, 29.2], [1.0, 2.66, 27.53], [3.42, 5.61, 27.57], [-6.93, 12.21, 26.55], [2.11, 7.49, 26.42], [-0.48, 3.67, 26.15]], "largest_force_eV_per_A": 0.034}, "notes_on_the_results": {"warnings": ["Alone, the slab of Ni₃Se₂ has rearranged, moving an atom of Ni by 2.2 Å. Its bare levels are that slab's, and the work is measured against it.", "The joined cell is the search's own, and wasn't started again from the lower bare film, so it may not be the lowest. A lower one would have a higher work, and could have another line-up and dipole.", "The comparison with measurements had each search's own bare slabs and joined cell, so it doesn't test a work that is found this way."]}, "run_times": ["structure search with the learned potential PET-MAD and D3 (272 atoms): 718 s on 16 vCPUs (AMD EPYC).", "r²SCAN+rVV10 potentials and edges of a bulk crystal in our DFT code (12 atoms): 14 s on 16 vCPUs (Intel Xeon).", "HSE06 band edges of a bulk crystal in our DFT code (12 atoms): 14 s on 16 vCPUs (AMD EPYC).", "r²SCAN+rVV10 relaxation of a slab in our DFT code, 5 runs (80 to 272 atoms): 126 to 1,052 s each on 16 vCPUs (AMD EPYC, Intel Xeon).", "r²SCAN+rVV10 single point of a slab in our DFT code, 5 runs (80 to 272 atoms): 139 to 906 s each on 16 vCPUs (AMD EPYC, Intel Xeon).", "r²SCAN+rVV10 relaxation of the film that starts from the table's slab in our DFT code (80 atoms): 439 s on 16 vCPUs (Intel Xeon).", "r²SCAN+rVV10 single point of the film that starts from the table's slab in our DFT code (80 atoms): 153 s on 16 vCPUs (Intel Xeon).", "HSE06 band edges of Mg₂PN₃, at listed points and over the zone, in our DFT code (12 atoms): 14 s on 16 vCPUs (AMD EPYC)."]}